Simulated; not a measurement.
{"series": "Paramagnetic pairs with B on a site of Si in hafnon, HfSiO₄, at the charge -1", "what_changes": "its partner (a small v is a vacancy)", "about": "These values are gathered from the members' own records, and the series may have further members that aren't given here. A pair of members is compared in the methods that have both. The methods disagree on it if two put it in opposite orders, each by more than any stated margin, and it's otherwise too close to tell if one is within that margin. Signs are counted likewise. A percentage is null where the mean size is within the margin. Agreement between methods doesn't show that they're right.", "quantities": [{"quantity": "the principal hyperfine coupling of ¹⁷⁷Hf, for the shell and along the axis where it's largest in HSE06, in MHz", "methods_and_checks": ["These are calculated by DFT in VASP, in HSE06, a dielectric-dependent PBE0, r²SCAN and PBEsol, all at HSE06's static structure, with no spin–orbit coupling. Even in the hybrids, a small isotropic part can be off by tens of per cent or more for that reason, as each record's tests on radicals show. Each cell has one k-point. For the same spin density a coupling goes as 1/S. Against measured couplings, HSE06's median error in size was 7% for nuclei other than transition-metal guests' own, which passed our check, and 39% for those, which missed it: d³ and d⁵ ions were too small, and the d⁷ and d⁸ ions of Co, Ni and Cu too large."], "members": [{"member": "Al_Si, S = 1/2", "HSE06": -12.6, "DD-PBE0": -12.7, "r²SCAN": -12.4, "PBEsol": -10.1}, {"member": "B_Si, S = 1/2", "note": "never the lowest charge", "HSE06": -13.0, "DD-PBE0": -13.0, "r²SCAN": -12.6, "PBEsol": -11.0}, {"member": "F_O, S = 1/2", "note": "never the lowest charge", "HSE06": 31.6, "DD-PBE0": 31.6, "r²SCAN": 28.9, "PBEsol": 33.6}, {"member": "H_i, S = 1/2", "note": "never the lowest charge", "HSE06": 30.9, "DD-PBE0": 30.7, "r²SCAN": 29.2, "PBEsol": 33.7}, {"member": "La_Hf, S = 1/2", "HSE06": -32.9, "DD-PBE0": -34.1, "r²SCAN": -26.2, "PBEsol": -19.0}, {"member": "N_O, S = 1/2", "HSE06": -28.1, "DD-PBE0": -28.5, "r²SCAN": -31.7, "PBEsol": -24.7}, {"member": "P_Si, S = 1/2", "note": "never the lowest charge", "HSE06": -7.13, "DD-PBE0": -7.11, "r²SCAN": -8.79, "PBEsol": -6.79}, {"member": "Y_Hf, S = 1/2", "HSE06": -43.4, "DD-PBE0": -44.9, "r²SCAN": -34.5, "PBEsol": -25.7}], "agreement": {"margin": 1.0, "all methods": {"on_each_member's_sign": {"agree": 8, "disagree": 0}, "on_each_pair's_order": {"agree": 24, "disagree": 1, "too_close_to_tell": 3}}, "DD-PBE0 against HSE06": {"on_each_member's_sign": {"agree": 8, "disagree": 0}, "on_each_pair's_order": {"agree": 26, "disagree": 0, "too_close_to_tell": 2}, "mean_difference": -0.423, "mean_absolute_difference_as_percent_of_the_mean_size": 1.7, "mean_absolute_difference_in_changes_between_members_as_percent_of_their_mean_size": 2.0}, "r²SCAN against HSE06": {"on_each_member's_sign": {"agree": 8, "disagree": 0}, "on_each_pair's_order": {"agree": 25, "disagree": 1, "too_close_to_tell": 2}, "mean_difference": 0.817, "mean_absolute_difference_as_percent_of_the_mean_size": 13.0, "mean_absolute_difference_in_changes_between_members_as_percent_of_their_mean_size": 15.7}, "PBEsol against HSE06": {"on_each_member's_sign": {"agree": 8, "disagree": 0}, "on_each_pair's_order": {"agree": 24, "disagree": 1, "too_close_to_tell": 3}, "mean_difference": 5.58, "mean_absolute_difference_as_percent_of_the_mean_size": 22.4, "mean_absolute_difference_in_changes_between_members_as_percent_of_their_mean_size": 20.4}}}, {"quantity": "the principal hyperfine coupling of ¹⁷O, for the shell and along the axis where it's largest in HSE06, in MHz", "methods_and_checks": ["These are calculated by DFT in VASP, in HSE06, a dielectric-dependent PBE0, r²SCAN and PBEsol, all at HSE06's static structure, with no spin–orbit coupling. Even in the hybrids, a small isotropic part can be off by tens of per cent or more for that reason, as each record's tests on radicals show. Each cell has one k-point. For the same spin density a coupling goes as 1/S. Against measured couplings, HSE06's median error in size was 7% for nuclei other than transition-metal guests' own, which passed our check, and 39% for those, which missed it: d³ and d⁵ ions were too small, and the d⁷ and d⁸ ions of Co, Ni and Cu too large."], "members": [{"member": "Al_Si, S = 1/2", "HSE06": -307.0, "DD-PBE0": -313.0, "r²SCAN": -313.0, "PBEsol": -189.0}, {"member": "B_Si, S = 1/2", "note": "never the lowest charge", "HSE06": -309.0, "DD-PBE0": -314.0, "r²SCAN": -312.0, "PBEsol": -182.0}, {"member": "F_O, S = 1/2", "note": "never the lowest charge", "HSE06": -79.1, "DD-PBE0": -79.7, "r²SCAN": -79.8, "PBEsol": -73.1}, {"member": "H_i, S = 1/2", "note": "never the lowest charge", "HSE06": -81.8, "DD-PBE0": -82.4, "r²SCAN": -83.3, "PBEsol": -76.6}, {"member": "La_Hf, S = 1/2", "HSE06": -240.0, "DD-PBE0": -242.0, "r²SCAN": -258.0, "PBEsol": -195.0}, {"member": "N_O, S = 1/2", "HSE06": -15.4, "DD-PBE0": -15.5, "r²SCAN": -16.7, "PBEsol": -15.9}, {"member": "P_Si, S = 1/2", "note": "never the lowest charge", "HSE06": -205.0, "DD-PBE0": -206.0, "r²SCAN": -208.0, "PBEsol": -186.0}, {"member": "Y_Hf, S = 1/2", "HSE06": -218.0, "DD-PBE0": -220.0, "r²SCAN": -237.0, "PBEsol": -181.0}], "agreement": {"margin": 1.0, "all methods": {"on_each_member's_sign": {"agree": 8, "disagree": 0}, "on_each_pair's_order": {"agree": 22, "disagree": 5, "too_close_to_tell": 1}}, "DD-PBE0 against HSE06": {"on_each_member's_sign": {"agree": 8, "disagree": 0}, "on_each_pair's_order": {"agree": 27, "disagree": 0, "too_close_to_tell": 1}, "mean_difference": -2.16, "mean_absolute_difference_as_percent_of_the_mean_size": 1.2, "mean_absolute_difference_in_changes_between_members_as_percent_of_their_mean_size": 1.9}, "r²SCAN against HSE06": {"on_each_member's_sign": {"agree": 8, "disagree": 0}, "on_each_pair's_order": {"agree": 27, "disagree": 0, "too_close_to_tell": 1}, "mean_difference": -6.56, "mean_absolute_difference_as_percent_of_the_mean_size": 3.6, "mean_absolute_difference_in_changes_between_members_as_percent_of_their_mean_size": 6.1}, "PBEsol against HSE06": {"on_each_member's_sign": {"agree": 8, "disagree": 0}, "on_each_pair's_order": {"agree": 22, "disagree": 5, "too_close_to_tell": 1}, "mean_difference": 44.6, "mean_absolute_difference_as_percent_of_the_mean_size": 24.6, "mean_absolute_difference_in_changes_between_members_as_percent_of_their_mean_size": 43.2}}}, {"quantity": "the principal hyperfine coupling of ²⁹Si, for the shell and along the axis where it's largest in HSE06, in MHz", "methods_and_checks": ["These are calculated by DFT in VASP, in HSE06, a dielectric-dependent PBE0, r²SCAN and PBEsol, all at HSE06's static structure, with no spin–orbit coupling. Even in the hybrids, a small isotropic part can be off by tens of per cent or more for that reason, as each record's tests on radicals show. Each cell has one k-point. For the same spin density a coupling goes as 1/S. Against measured couplings, HSE06's median error in size was 7% for nuclei other than transition-metal guests' own, which passed our check, and 39% for those, which missed it: d³ and d⁵ ions were too small, and the d⁷ and d⁸ ions of Co, Ni and Cu too large."], "members": [{"member": "Al_Si, S = 1/2", "HSE06": 0.97, "DD-PBE0": 0.95, "r²SCAN": 1.0, "PBEsol": 0.7}, {"member": "B_Si, S = 1/2", "note": "never the lowest charge", "HSE06": 1.29, "DD-PBE0": 1.25, "r²SCAN": 1.81, "PBEsol": 1.89}, {"member": "F_O, S = 1/2", "note": "never the lowest charge", "HSE06": -157.0, "DD-PBE0": -156.0, "r²SCAN": -157.0, "PBEsol": -158.0}, {"member": "H_i, S = 1/2", "note": "never the lowest charge", "HSE06": -135.0, "DD-PBE0": -134.0, "r²SCAN": -136.0, "PBEsol": -142.0}, {"member": "La_Hf, S = 1/2", "HSE06": 1.66, "DD-PBE0": 1.62, "r²SCAN": 2.04, "PBEsol": 2.18}, {"member": "N_O, S = 1/2", "HSE06": 1.27, "DD-PBE0": 1.26, "r²SCAN": 1.43, "PBEsol": 1.36}, {"member": "P_Si, S = 1/2", "note": "never the lowest charge", "HSE06": -2.13, "DD-PBE0": -2.06, "r²SCAN": -2.3, "PBEsol": -2.79}, {"member": "Y_Hf, S = 1/2", "HSE06": 1.39, "DD-PBE0": 1.3, "r²SCAN": 1.73, "PBEsol": 1.84}], "agreement": {"margin": 1.0, "all methods": {"on_each_member's_sign": {"agree": 7, "disagree": 0, "too_close_to_tell": 1}, "on_each_pair's_order": {"agree": 18, "disagree": 0, "too_close_to_tell": 10}}, "DD-PBE0 against HSE06": {"on_each_member's_sign": {"agree": 7, "disagree": 0, "too_close_to_tell": 1}, "on_each_pair's_order": {"agree": 18, "disagree": 0, "too_close_to_tell": 10}, "mean_difference": 0.234, "mean_absolute_difference_as_percent_of_the_mean_size": 0.8, "mean_absolute_difference_in_changes_between_members_as_percent_of_their_mean_size": 0.7}, "r²SCAN against HSE06": {"on_each_member's_sign": {"agree": 7, "disagree": 0, "too_close_to_tell": 1}, "on_each_pair's_order": {"agree": 18, "disagree": 0, "too_close_to_tell": 10}, "mean_difference": 0.0325, "mean_absolute_difference_as_percent_of_the_mean_size": 0.9, "mean_absolute_difference_in_changes_between_members_as_percent_of_their_mean_size": 0.8}, "PBEsol against HSE06": {"on_each_member's_sign": {"agree": 7, "disagree": 0, "too_close_to_tell": 1}, "on_each_pair's_order": {"agree": 18, "disagree": 0, "too_close_to_tell": 10}, "mean_difference": -0.909, "mean_absolute_difference_as_percent_of_the_mean_size": 3.5, "mean_absolute_difference_in_changes_between_members_as_percent_of_their_mean_size": 3.6}}}]}